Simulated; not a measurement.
{"formula": "RaSrLuBiO6", "space_group": "Pc", "property": "orbital make-up of the electronic states", "method": {"name": "r²SCAN, with Löwdin's projections of the states", "program": "our DFT code", "known_error": "In our tests on 61 crystals, our DFT code and VASP agreed within 0.05 eV on a centre and 1 point on a share nine times in ten, but another choice of orbitals often changes a share by 10 to 60% of itself, and typically moves a centre by 0.1 eV, or by 0.3 for an early metal's d and 0.7 for a metal's p."}, "notes": ["Our DFT code projects the states on free atoms' orbitals, made orthogonal by Löwdin's method, and our own script averages over energy, so counts and shares are approximate.", "A shell's centre is the mean energy of the middle 80% of its filled states, over all its element's atoms, and its marks are the means around their 10% and 90% points. Its count includes its share of the bonds, so a formally empty shell has one too.", "What a shell has below the lowest energy that is counted, as in the 2s bands of N, O and F, is left out, so its count can be short.", "Energies are from the valence-band top, and states are counted down to −12 eV, or −17 for Bi 6s. A shell may have gaps between its marks, so its centre is a mean and needn't be a level. Weight in a distant band can pull a mark far out, and the centre too.", "The shares of the highest filled and the lowest empty state are means over any states that are degenerate with them. Those within 0.3 eV can differ, since a flatter band nearby can outweigh that state.", "The rest of the states lies in shells that aren't named, such as most elements' outer s, or in no orbital, as between the atoms. Most metals' empty p shells aren't projected on, so their neighbours' counts and shares take in part of that weight.", "The empty d shells of Ra and Sr are projected on for the shares, and not for the counts.", "The d shells of Ra, Sr and Lu are wide enough to take in part of the neighbours' states, so their weight in the filled states can be too high.", "r²SCAN puts Lu's filled 4f levels too high, so their centre is too shallow, and their share of the highest filled states can be too high.", "These states are calculated without spin–orbit coupling, which would split Bi 6p and Lu 4f.", "The remaining notes are on the crystal's structure and ground state.", "Nearly all the compounds of Ra from which the hull is built are copies of like elements' compounds, so a missing competing phase is likelier than usual.", "The gap in r²SCAN is typically 20 to 30% too narrow, by our tests."], "structure": {"cell": {"a": 6.003, "b": 6.028, "c": 10.375, "beta": 125.25}, "sites": [["Ra", "2a", 0, 0.2448, 0], ["Sr", "2a", 0.4883, 0.2829, 0.4999], ["Lu", "2a", 0.7488, 0.2457, 0.2504], ["Bi", "2a", 0.2481, 0.2474, 0.749], ["O", "2a", 0.0211, 0.4878, 0.7752], ["O", "2a", 0.0749, 0.0263, 0.2873], ["O", "2a", 0.4583, 0.4954, 0.2225], ["O", "2a", 0.4855, 0.0353, 0.7114], ["O", "2a", 0.535, 0.2707, 0.9949], ["O", "2a", 0.9274, 0.2447, 0.5054]], "relaxed_in": "r²SCAN", "starting_structure": "a guess, made by putting other elements into another crystal's structure, with its cell estimated from like compounds, by learned potentials and a fit to DFT's volumes"}, "values": {"filled_shells": {"Lu 5d": {"electrons_per_atom": 1.3, "centre_eV": -2.31, "lower_mark_eV": -5.6, "upper_mark_eV": -1.1}, "Lu 4f": {"electrons_per_atom": 14.0, "centre_eV": -1.57, "lower_mark_eV": -1.9, "upper_mark_eV": -0.8}, "Bi 6s": {"electrons_per_atom": 1.0, "centre_eV": -8.45, "lower_mark_eV": -8.7, "upper_mark_eV": -8.3}, "Bi 6p": {"electrons_per_atom": 1.1, "centre_eV": -3.8, "lower_mark_eV": -4.3, "upper_mark_eV": -2.7}, "O 2p": {"electrons_per_atom": 5.1, "centre_eV": -1.57, "lower_mark_eV": -4.1, "upper_mark_eV": -0.4}}, "shares_within_0.3_eV_of_the_valence_band_top_percent": {"O 2p": 84, "Lu 4f": 11, "Ra 6d": 1, "Sr 4d": 1, "the rest": 3}, "shares_within_0.3_eV_of_the_conduction_band_bottom_percent": {"O 2p": 46, "Bi 6s": 26, "Lu 5d": 2, "the rest": 25}, "shares_of_the_highest_filled_state_percent": {"O 2p": 82, "Lu 4f": 14, "the rest": 3}, "shares_of_the_lowest_empty_state_percent": {"O 2p": 43, "Bi 6s": 25, "the rest": 32}}, "ground_state": {"method": "r²SCAN", "program": "our DFT code", "energy_above_hull_meV_per_atom": 26, "magnetic_order": "none"}, "run_times": {"this_property": ["Our DFT code, r²SCAN single point with density of states, 2 runs (20 atoms, 48 k-points, 567-point k-mesh for the density of states): 2.0 to 2.7 min each on 16 vCPUs (Intel Xeon).", "Of these, the runs added for the analysis of the shells (methods run: r²SCAN) used 33 vCPU-minutes.", "Of these, the runs added for the analysis of the band edges (methods run: r²SCAN) used 43 vCPU-minutes.", "A calculation may also rest on runs that weren't added for it."]}}